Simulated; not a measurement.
{"formula": "FrAgThTe3", "space_group": "Cmcm", "property": "orbital make-up of the electronic states", "method": {"name": "r²SCAN+rVV10, with Löwdin's projections of the states", "program": "our DFT code", "known_error": "In our tests on 61 crystals, our DFT code and VASP agreed within 0.05 eV on a centre and 1 point on a share nine times in ten, but another choice of orbitals often changes a share by 10 to 60% of itself, and typically moves a centre by 0.1 eV, or by 0.3 for an early metal's d and 0.7 for a metal's p."}, "notes": ["Our DFT code projects the states on free atoms' orbitals, made orthogonal by Löwdin's method, and our own script averages over energy, so counts and shares are approximate.", "A shell's centre is the mean energy of the middle 80% of its filled states, over all its element's atoms, and its marks are the means around their 10% and 90% points. Its count includes its share of the bonds, so a formally empty shell has one too.", "Energies are from the valence-band top, and states are counted down to −12 eV, or −17 for Th 6d, Te 5s and Te 5p. A shell may have gaps between its marks, so its centre is a mean and needn't be a level. Weight in a distant band can pull a mark far out, and the centre too.", "The shares of the highest filled and the lowest empty state are means over any states that are degenerate with them. Those within 0.3 eV can differ, since a flatter band nearby can outweigh that state.", "In reality the 5f states of Th are much changed by spin–orbit coupling and by correlation, which are left out, so their figures are only a rough guide.", "The rest of the states lies in shells that aren't named, such as most elements' outer s, or in no orbital, as between the atoms. Most metals' empty p shells aren't projected on, so their neighbours' counts and shares take in part of that weight.", "The d shell of Th is wide enough to take in part of the neighbours' states, so its weight in the filled states can be too high.", "The f shell of Th is empty in the free atom, so its count is mixed in from other states, and its weight in the filled states depends much on the projection.", "r²SCAN puts the empty f levels of Th too low, so their share of the lowest empty states can be too high.", "These states are calculated without spin–orbit coupling, which would split Te 5p, Th 5f and Th 6d.", "The remaining notes are on the crystal's structure and ground state.", "Nearly all the compounds of Fr from which the hull is built are copies of like elements' compounds, so a missing competing phase is likelier than usual.", "r²SCAN+rVV10 puts Cu's and Ag's filled d levels too high, so such a compound's gap is typically 0.6 to 1.1 eV too narrow, and can close.", "With spin–orbit coupling a gap in r²SCAN+rVV10 is usually too narrow, so it needn't be nearer the real one than the gap without."], "structure": {"cell": {"a": 4.548, "b": 16.923, "c": 11.756}, "sites": [["Fr", "4c", 0, 0.2528, 0.25], ["Ag", "4c", 0, 0.5371, 0.25], ["Th", "4a", 0, 0, 0], ["Te", "4c", 0, 0.937, 0.25], ["Te", "8f", 0, 0.3755, 0.5478]], "relaxed_in": "r²SCAN+rVV10", "starting_structure": "a guess, made by putting other elements into a known structure and scaling its cell"}, "values": {"filled_shells": {"Ag 4d": {"electrons_per_atom": 9.9, "centre_eV": -3.9, "lower_mark_eV": -4.3, "upper_mark_eV": -2.2}, "Th 6d": {"electrons_per_atom": 2.4, "centre_eV": null, "lower_mark_eV": null, "upper_mark_eV": -1.1}, "Th 5f": {"electrons_per_atom": 0.6, "centre_eV": -0.98, "lower_mark_eV": -3.6, "upper_mark_eV": -0.4}, "Te 5s": {"electrons_per_atom": 1.7, "centre_eV": -10.35, "lower_mark_eV": -10.8, "upper_mark_eV": -8.4}, "Te 5p": {"electrons_per_atom": 4.6, "centre_eV": -1.76, "lower_mark_eV": -3.7, "upper_mark_eV": -0.5}}, "shares_within_0.3_eV_of_the_valence_band_top_percent": {"Te 5p": 71, "Ag 4d": 12, "Th 5f": 12, "Th 6d": 3, "the rest": 2}, "shares_within_0.3_eV_of_the_conduction_band_bottom_percent": {"Th 6d": 70, "Te 5p": 9, "Th 5f": 7, "Te 5s": 1, "Ag 4d": 1, "the rest": 12}, "shares_of_the_highest_filled_state_percent": {"Te 5p": 72, "Th 5f": 15, "Ag 4d": 12, "the rest": 2}, "shares_of_the_lowest_empty_state_percent": {"Th 6d": 71, "Te 5p": 8, "Te 5s": 1, "Ag 4d": 1, "the rest": 19}}, "ground_state": {"method": "r²SCAN+rVV10", "program": "our DFT code", "energy_above_hull_meV_per_atom": 0, "magnetic_order": "none"}, "notes_on_the_results": {"notes": ["Part of Th 6d lies far down, among the s bands, which pull its lower mark down to −9.2 eV, and can pull its centre too, which comes out at −2.81 eV, so neither is given as a value."]}, "run_times": {"this_property": ["Our DFT code, r²SCAN+rVV10 single point with density of states (12 atoms, 108 k-points, 845-point k-mesh for the density of states): 99 s on 16 vCPUs (Intel Xeon)."]}}